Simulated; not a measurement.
{"material": "Ibam SiS₂(110) on P6₃mc CdSe(10-10)", "family": "junctions of semiconductors and insulators", "design": {"substrate": "CdSe", "film": "SiS2", "fit": 1}, "method": "One abrupt interface between two stoichiometric slabs in vacuum, at 0 K, with the film strained to the substrate. Indices are on the axes of each space group's standard setting. Each crystal was relaxed beforehand in r²SCAN+rVV10 in VASP. The learned potential PET-MAD ranked its faces and endings, and with D3 chose the arrangement, and but for magnetic metals and some other magnets set the film's thinning and inner displacements and each slab's far face, which DFT holds as they are. r²SCAN+rVV10 in our DFT code (PAW, 480 eV, dipole correction) relaxed up to 6 Å on each side of the interface, and the same atoms of each slab alone, for up to three pairs of endings. The values are those of the pair with the highest work of separation less the cost of its two cuts, which is the potential's less what the bare slabs gain in DFT. Band edges are those of the unstrained bulk crystals in HSE06, plus any spin–orbit shift from r²SCAN in VASP, lined up by the atoms' potentials in each slab's middle, and followed to the interface along any field there.", "check_against_measurements": {"summary": "The valence offsets were compared with published measurements on 103 pairs, whatever face was measured, and the conduction offsets on 40, many of them derived from measured gaps. They were 0.91 and 0.93 eV off (root mean square). Half of the valence offsets were within 0.38 eV, but 19 missed by over 1 eV, and the worst by 3.9 eV. Sorted afterwards, those with a face that is said to be made neutral by a partly filled plane, or with a warning of a field, did no better than predicting no change, and those with a gap of over 6 eV were about 1.2 eV off. The work and the dipole are unchecked. About a fifth of the library was added after this comparison: most of its magnets, ordered alloys and semimetals, every crystal of over 24 atoms, and those with Pr, Nd or a noble gas.", "properties": {"valence offset": {"bar": "missed, with a mean error in a change of 0.92 eV, against a bar of 0.35 and 1.76 for predicting no change", "least_change_taken_as_resolved": "0.95 eV"}, "conduction offset": {"bar": "missed, with a mean error in a change of 0.70 eV, against a bar of 0.35 and 1.42 for predicting no change", "least_change_taken_as_resolved": "0.95 eV"}}}, "known_limit": "Our DFT code often warns that a k-mesh, which is shifted off Γ, lacks the crystal's symmetry. For 107 bulk crystals with that warning, the HSE06 gaps were within 0.1 eV of VASP's. Its effect on the slabs is untested.", "warnings": ["Nothing tests how far the two crystals would react in time, or whether this interface could be grown. Other faces, endings or oxygen contents can give very different values."], "substrate": {"formula": "CdSe", "space_group": "P6_3mc", "lattice_lengths_A": [4.328, 4.328, 7.049], "face": "(10-10)", "cells_in_the_ending": 1, "outer_planes_before_relaxing": "CdSe, CdSe at 1.2 Å", "on_the_relaxed_bare_face": "each element's outermost atom lies at a depth of 0.0 Å for Se and 0.8 Å for Cd", "hse06_gap_eV": 1.46, "r2scan_rvv10_gap_without_spin_orbit_coupling_eV": 1.08, "spin_orbit_coupling_included": true, "bare_ionisation_energy_eV": 6.23, "bare_electron_affinity_eV": 4.77}, "film": {"formula": "SiS2", "space_group": "Ibam", "lattice_lengths_A": [5.58, 9.494, 5.525], "face": "(110)", "cells_in_the_ending": 1, "outer_planes_before_relaxing": "S, S at 1.1 Å, Si₂ at 1.6 Å, S at 2.0 Å", "on_the_relaxed_bare_face": "each element's outermost atom lies at a depth of 0.0 Å for S and 1.6 Å for Si", "note": "The lattice lengths are the unstrained crystal's, and the bare levels the strained film's.", "hse06_gap_eV": 3.88, "r2scan_rvv10_gap_without_spin_orbit_coupling_eV": 3.13, "spin_orbit_coupling_included": false, "bare_ionisation_energy_eV": 6.86, "bare_electron_affinity_eV": 2.99}, "fit": "5 cells of SiS₂(110) on 5 of CdSe(10-10), with [1-10] along [2-423], in 152.5 Å² and 240 atoms; the film is strained by +1.4% and −1.1% in the plane and +0.0% along its normal", "values": {"valence_offset_eV": -0.85, "conduction_offset_eV": 1.57, "work_of_separation_J_per_m2": 0.15, "shortest_distance_across_A": 3.23, "interface_dipole_eV": -0.22, "alignment": "straddling (type I), with the lower conduction edge in CdSe and the higher valence edge in CdSe"}, "standard_errors": {}, "definitions": {"valence_offset_eV": "The film's valence edge less the substrate's.", "conduction_offset_eV": "The film's conduction edge less the substrate's.", "work_of_separation_J_per_m2": "The energy to part the interface into two relaxed slabs, with the film still strained.", "shortest_distance_across_A": "The shortest distance between an atom of the substrate and one of the film.", "interface_dipole_eV": "How far joining raises the film's levels against the substrate's, from where a common vacuum level puts them."}, "search": ["the learned potential PET-MAD, with D3's dispersion, relaxed 32 placings, and has a work of separation of 0.16 J/m² for this one", "CdSe ends, before relaxing and in one cell of its face, in CdSe, CdSe at 1.2 Å", "SiS₂ ends, before relaxing and in one cell of its face, in S, S at 1.1 Å, Si₂ at 1.6 Å, S at 2.0 Å"], "other_endings": [], "bonding": "shortest distance across 3.23 Å (S–Se, the film's atom first); contacts within 1.17 times their covalent radii and 0.7 Å of both atoms' shortest: none", "structure": {"cell_A": [[-8.657, 7.049, 0.0], [-4.328, -14.097, 0.0], [0.0, 0.0, 53.76]], "symbols": "Cd Se Cd Se Cd Se Cd Se Cd Se Cd Se Cd Se Cd Se Cd Se Cd Se Cd Se Cd Se Cd Se Cd Se Cd Se Cd Se Cd Se Cd Se Cd Se Cd Se Cd Se Cd Se Cd Se Cd Se Cd Se Cd Se Cd Se Cd Se Cd Se Cd Se Cd Se Cd Se Cd Se Cd Se Cd Se Cd Se Cd Se Cd Se Cd Se Cd Se Cd Se Cd Se Cd Se Cd Se Cd Se Cd Se Cd Se Cd Se Cd Se Cd Se Cd Se Cd Se Cd Se Cd Se Cd Se Cd Se Cd Se Cd Se Cd Se Cd Se S S Si Si S S S S Si Si S S S S Si Si S S S S Si Si S S S S Si Si S S S S Si Si S S S S Si Si S S S S Si Si S S S S Si Si S S S S Si Si S S S S Si Si S S S S Si Si S S S S Si Si S S S S Si Si S S S S Si Si S S S S Si Si S S S S Si Si S S S S Si Si S S S S Si Si S S S S Si Si S S", "substrate_atoms": 120, "positions_from_the_learned_potential_A": [[-6.49, -0.51, 7.48], [-6.49, -2.89, 6.64], [-8.66, -3.52, 7.99], [-8.66, -6.24, 8.11], [-4.33, -0.05, 10.63], [-4.33, -2.7, 10.54], [-6.49, -3.53, 11.82], [-6.49, -6.18, 11.82], [-6.49, -0.0, 14.32], [-6.49, -2.65, 14.32], [-8.66, -3.53, 15.57], [-8.66, -6.18, 15.57], [-4.33, -0.0, 18.07], [-4.33, -2.65, 18.07], [-6.49, -3.53, 19.32], [-6.49, -6.18, 19.32], [-6.49, -0.0, 21.82], [-6.49, -2.65, 21.82], [-8.66, -3.51, 23.07], [-8.67, -6.17, 23.03], [-4.29, 0.04, 25.67], [-4.34, -2.71, 25.61], [-6.48, -4.09, 26.21], [-6.53, -6.55, 26.8], [-10.82, -7.56, 7.48], [-6.49, 4.15, 6.64], [-8.66, 3.52, 7.99], [-8.66, 0.8, 8.11], [-8.66, -7.09, 10.63], [-8.66, -9.74, 10.54], [-6.49, 3.52, 11.82], [-6.49, 0.87, 11.82], [-10.82, -7.05, 14.32], [-6.49, 4.39, 14.32], [-8.66, 3.52, 15.57], [-8.66, 0.87, 15.57], [-8.66, -7.05, 18.07], [-8.66, -9.7, 18.07], [-6.49, 3.52, 19.32], [-6.49, 0.87, 19.32], [-10.82, -7.05, 21.82], [-6.49, 4.39, 21.82], [-8.66, 3.49, 23.05], [-8.66, 0.83, 23.11], [-8.74, -7.05, 25.53], [-8.72, -9.75, 25.48], [-6.5, 3.03, 26.24], [-6.47, 0.63, 27.01], [-2.16, -0.51, 7.48], [-2.16, -2.89, 6.64], [-4.33, -3.52, 7.99], [-4.33, -6.24, 8.11], [-8.66, 7.0, 10.63], [-8.66, 4.35, 10.54], [-2.16, -3.53, 11.82], [-2.16, -6.18, 11.82], [-2.16, -0.0, 14.32], [-2.16, -2.65, 14.32], [-4.33, -3.53, 15.57], [-4.33, -6.18, 15.57], [-8.66, 7.05, 18.07], [-8.66, 4.39, 18.07], [-2.16, -3.53, 19.32], [-2.16, -6.18, 19.32], [-2.16, -0.0, 21.82], [-2.16, -2.65, 21.82], [-4.33, -3.49, 23.06], [-4.33, -6.15, 23.01], [-12.95, -7.02, 25.66], [-8.67, 4.34, 25.59], [-2.17, -4.03, 26.25], [-2.22, -6.47, 26.91], [-6.49, -7.56, 7.48], [-6.49, -9.94, 6.64], [-4.33, 3.52, 7.99], [-4.33, 0.8, 8.11], [-4.33, -7.09, 10.63], [-4.33, -9.74, 10.54], [-6.49, -10.57, 11.82], [-2.16, 0.87, 11.82], [-6.49, -7.05, 14.32], [-6.49, -9.7, 14.32], [-4.33, 3.52, 15.57], [-4.33, 0.87, 15.57], [-4.33, -7.05, 18.07], [-4.33, -9.7, 18.07], [-6.49, -10.57, 19.32], [-2.16, 0.87, 19.32], [-6.49, -7.05, 21.82], [-6.49, -9.7, 21.82], [-4.33, 3.45, 22.98], [-4.33, 0.81, 23.1], [-4.33, -7.07, 25.49], [-4.25, -9.76, 25.47], [-6.48, -10.89, 26.12], [-2.12, 0.81, 26.91], [-10.82, -0.51, 7.48], [-10.82, -2.89, 6.64], [-4.33, -10.57, 7.99], [-4.33, -13.29, 8.11], [-8.66, -0.05, 10.63], [-8.66, -2.7, 10.54], [-10.82, -3.53, 11.82], [-10.82, -6.18, 11.82], [-10.82, -0.0, 14.32], [-10.82, -2.65, 14.32], [-4.33, -10.57, 15.57], [-4.33, -13.23, 15.57], [-8.66, -0.0, 18.07], [-8.66, -2.65, 18.07], [-10.82, -3.53, 19.32], [-10.82, -6.18, 19.32], [-10.82, -0.0, 21.82], [-10.82, -2.65, 21.82], [-4.32, -10.66, 22.98], [-4.32, -13.29, 23.09], [-8.63, -0.02, 25.67], [-8.65, -2.74, 25.62], [-10.82, -4.01, 26.36], [-10.79, -6.45, 27.03], [-8.77, 4.13, 47.12], [-3.35, -3.8, 45.93], [-8.19, 5.42, 45.53], [-1.26, -3.75, 45.53], [-9.55, 1.24, 45.15], [-9.34, 4.59, 43.94], [-4.04, -3.24, 42.3], [-9.89, 1.53, 41.15], [-9.54, -0.52, 40.71], [-7.81, 1.59, 40.71], [-1.4, -1.87, 40.27], [-7.25, 2.9, 39.13], [-1.82, -5.05, 37.49], [-1.61, -1.69, 36.34], [-1.25, -3.74, 35.9], [-8.18, 5.42, 35.91], [-7.83, 3.37, 35.47], [-2.44, -4.54, 34.33], [-2.19, -1.02, 32.69], [-8.08, 3.66, 31.62], [-7.79, 1.59, 31.23], [-9.59, -0.47, 31.09], [-3.16, -4.04, 30.91], [-8.96, 0.9, 29.61], [-3.58, -7.15, 47.12], [-6.81, -8.03, 45.93], [-2.99, -5.86, 45.53], [-4.72, -7.98, 45.53], [-4.36, -10.04, 45.15], [-4.15, -6.68, 43.94], [-7.5, -7.47, 42.3], [-4.69, -9.75, 41.15], [-4.34, -11.8, 40.71], [-11.27, -2.64, 40.71], [-4.86, -6.1, 40.27], [-10.71, -1.33, 39.13], [-5.28, -9.28, 37.49], [-5.07, -5.92, 36.34], [-4.72, -7.97, 35.9], [-2.99, -5.86, 35.91], [-2.64, -7.91, 35.47], [-5.89, -8.78, 34.32], [-5.93, -5.45, 32.72], [-3.04, -7.61, 31.43], [-11.32, -2.6, 30.96], [-4.37, -11.82, 30.86], [-6.59, -8.13, 30.45], [-3.78, -10.45, 29.32], [-6.17, -1.51, 47.12], [-9.41, -2.39, 45.93], [-5.59, -0.22, 45.53], [-7.32, -2.34, 45.53], [-6.96, -4.4, 45.15], [-6.74, -1.04, 43.94], [-10.1, -1.83, 42.3], [-7.29, -4.11, 41.15], [-6.94, -6.16, 40.71], [-5.21, -4.05, 40.71], [-7.46, -0.46, 40.27], [-4.65, -2.74, 39.13], [-7.88, -3.64, 37.49], [-7.67, -0.28, 36.34], [-7.31, -2.33, 35.9], [-5.58, -0.22, 35.91], [-5.23, -2.27, 35.47], [-8.51, -3.13, 34.33], [-8.45, 0.24, 32.75], [-5.53, -1.97, 31.82], [-5.25, -4.01, 31.32], [-7.0, -6.11, 30.99], [-9.23, -2.51, 30.55], [-6.36, -4.62, 29.61], [-7.04, -11.38, 47.12], [-5.95, 1.84, 45.93], [-6.45, -10.09, 45.53], [-3.86, 1.89, 45.53], [-3.49, -0.17, 45.15], [-7.61, -10.91, 43.94], [-6.64, 2.4, 42.3], [-3.83, 0.12, 41.15], [-3.48, -1.93, 40.71], [-1.75, 0.18, 40.71], [-8.32, -10.33, 40.27], [-5.51, -12.61, 39.13], [-4.41, 0.59, 37.49], [-8.53, -10.15, 36.34], [-3.85, 1.9, 35.9], [-6.45, -10.09, 35.91], [-6.1, -12.14, 35.47], [-5.03, 1.09, 34.32], [-9.12, -9.5, 32.59], [-6.47, -11.86, 31.22], [-1.76, 0.15, 30.96], [-3.46, -1.97, 31.29], [-5.7, 1.59, 30.82], [-3.02, -0.83, 29.55], [-9.64, -5.74, 47.12], [-4.21, -13.67, 45.93], [-9.05, -4.45, 45.53], [-10.78, -6.57, 45.53], [-10.42, -8.63, 45.15], [-10.21, -5.27, 43.94], [-4.9, -13.11, 42.3], [-10.75, -8.34, 41.15], [-6.07, 3.71, 40.71], [-8.67, -8.28, 40.71], [-10.92, -4.69, 40.27], [-8.11, -6.97, 39.13], [-11.34, -7.87, 37.49], [-11.13, -4.51, 36.34], [-10.78, -6.56, 35.9], [-9.05, -4.45, 35.91], [-8.7, -6.5, 35.47], [-11.95, -7.37, 34.32], [-11.9, -3.97, 32.48], [-9.11, -6.22, 31.22], [-8.66, -8.28, 30.91], [-6.01, 3.66, 31.13], [-12.68, -6.82, 30.42], [-9.83, -9.26, 29.42]], "relaxed_positions_A": [[-6.49, -0.51, 7.48], [-6.49, -2.89, 6.64], [-8.66, -3.52, 7.99], [-8.66, -6.24, 8.11], [-4.33, -0.05, 10.63], [-4.33, -2.7, 10.54], [-6.49, -3.53, 11.82], [-6.49, -6.18, 11.82], [-6.49, -0.0, 14.32], [-6.49, -2.65, 14.32], [-8.66, -3.53, 15.57], [-8.66, -6.18, 15.57], [-4.33, -0.0, 18.07], [-4.33, -2.65, 18.07], [-6.49, -3.53, 19.32], [-6.49, -6.18, 19.32], [-6.49, -0.0, 21.82], [-6.49, -2.65, 21.82], [-8.66, -3.51, 23.06], [-8.67, -6.17, 23.03], [-4.3, 0.04, 25.67], [-4.34, -2.7, 25.62], [-6.49, -4.09, 26.21], [-6.52, -6.55, 26.81], [-10.82, -7.56, 7.48], [-6.49, 4.15, 6.64], [-8.66, 3.52, 7.99], [-8.66, 0.8, 8.11], [-8.66, -7.09, 10.63], [-8.66, -9.74, 10.54], [-6.49, 3.52, 11.82], [-6.49, 0.87, 11.82], [-10.82, -7.05, 14.32], [-6.49, 4.39, 14.32], [-8.66, 3.52, 15.57], [-8.66, 0.87, 15.57], [-8.66, -7.05, 18.07], [-8.66, -9.7, 18.07], [-6.49, 3.52, 19.32], [-6.49, 0.87, 19.32], [-10.82, -7.05, 21.82], [-6.49, 4.39, 21.82], [-8.66, 3.49, 23.04], [-8.65, 0.83, 23.11], [-8.75, -7.04, 25.53], [-8.72, -9.74, 25.49], [-6.51, 3.03, 26.24], [-6.47, 0.63, 27.01], [-2.16, -0.51, 7.48], [-2.16, -2.89, 6.64], [-4.33, -3.52, 7.99], [-4.33, -6.24, 8.11], [-8.66, 7.0, 10.63], [-8.66, 4.35, 10.54], [-2.16, -3.53, 11.82], [-2.16, -6.18, 11.82], [-2.16, -0.0, 14.32], [-2.16, -2.65, 14.32], [-4.33, -3.53, 15.57], [-4.33, -6.18, 15.57], [-8.66, 7.05, 18.07], [-8.66, 4.39, 18.07], [-2.16, -3.53, 19.32], [-2.16, -6.18, 19.32], [-2.16, -0.0, 21.82], [-2.16, -2.65, 21.82], [-4.33, -3.49, 23.06], [-4.33, -6.15, 23.01], [-12.94, -7.02, 25.66], [-8.68, 4.34, 25.59], [-2.18, -4.03, 26.23], [-2.23, -6.46, 26.91], [-6.49, -7.56, 7.48], [-6.49, -9.94, 6.64], [-4.33, 3.52, 7.99], [-4.33, 0.8, 8.11], [-4.33, -7.09, 10.63], [-4.33, -9.74, 10.54], [-6.49, -10.57, 11.82], [-2.16, 0.87, 11.82], [-6.49, -7.05, 14.32], [-6.49, -9.7, 14.32], [-4.33, 3.52, 15.57], [-4.33, 0.87, 15.57], [-4.33, -7.05, 18.07], [-4.33, -9.7, 18.07], [-6.49, -10.57, 19.32], [-2.16, 0.87, 19.32], [-6.49, -7.05, 21.82], [-6.49, -9.7, 21.82], [-4.33, 3.45, 22.99], [-4.33, 0.81, 23.1], [-4.33, -7.07, 25.49], [-4.26, -9.75, 25.47], [-6.49, -10.9, 26.11], [-2.12, 0.81, 26.91], [-10.82, -0.51, 7.48], [-10.82, -2.89, 6.64], [-4.33, -10.57, 7.99], [-4.33, -13.29, 8.11], [-8.66, -0.05, 10.63], [-8.66, -2.7, 10.54], [-10.82, -3.53, 11.82], [-10.82, -6.18, 11.82], [-10.82, -0.0, 14.32], [-10.82, -2.65, 14.32], [-4.33, -10.57, 15.57], [-4.33, -13.23, 15.57], [-8.66, -0.0, 18.07], [-8.66, -2.65, 18.07], [-10.82, -3.53, 19.32], [-10.82, -6.18, 19.32], [-10.82, -0.0, 21.82], [-10.82, -2.65, 21.82], [-4.32, -10.66, 22.98], [-4.32, -13.29, 23.09], [-8.64, -0.01, 25.67], [-8.65, -2.73, 25.62], [-10.82, -4.01, 26.34], [-10.79, -6.44, 27.04], [-8.78, 4.14, 47.11], [-3.36, -3.8, 45.92], [-8.19, 5.42, 45.52], [-1.27, -3.74, 45.52], [-9.56, 1.24, 45.14], [-9.35, 4.6, 43.93], [-4.05, -3.23, 42.28], [-9.9, 1.54, 41.14], [-9.54, -0.52, 40.7], [-7.81, 1.6, 40.7], [-1.4, -1.86, 40.26], [-7.25, 2.9, 39.12], [-1.82, -5.04, 37.47], [-1.61, -1.68, 36.33], [-1.26, -3.73, 35.89], [-8.19, 5.43, 35.89], [-7.84, 3.38, 35.45], [-2.45, -4.53, 34.32], [-2.19, -1.01, 32.7], [-8.08, 3.66, 31.62], [-7.79, 1.59, 31.23], [-9.59, -0.47, 31.09], [-3.15, -4.03, 30.91], [-8.96, 0.9, 29.61], [-3.58, -7.14, 47.11], [-6.82, -8.03, 45.92], [-3.0, -5.86, 45.52], [-4.73, -7.97, 45.52], [-4.37, -10.03, 45.14], [-4.15, -6.68, 43.93], [-7.51, -7.46, 42.28], [-4.7, -9.74, 41.14], [-4.35, -11.79, 40.7], [-11.28, -2.63, 40.7], [-4.87, -6.09, 40.26], [-10.72, -1.33, 39.12], [-5.29, -9.27, 37.47], [-5.08, -5.91, 36.33], [-4.72, -7.96, 35.89], [-3.0, -5.85, 35.89], [-2.64, -7.9, 35.45], [-5.9, -8.77, 34.31], [-5.92, -5.45, 32.72], [-3.04, -7.61, 31.43], [-11.31, -2.6, 30.96], [-4.37, -11.82, 30.85], [-6.58, -8.14, 30.47], [-3.78, -10.44, 29.31], [-6.18, -1.5, 47.11], [-9.42, -2.39, 45.92], [-5.6, -0.22, 45.52], [-7.33, -2.33, 45.52], [-6.96, -4.39, 45.14], [-6.75, -1.04, 43.93], [-10.11, -1.82, 42.28], [-7.3, -4.1, 41.14], [-6.95, -6.15, 40.7], [-5.22, -4.04, 40.7], [-7.46, -0.45, 40.26], [-4.66, -2.74, 39.12], [-7.88, -3.63, 37.47], [-7.67, -0.27, 36.33], [-7.32, -2.33, 35.89], [-5.59, -0.21, 35.89], [-5.24, -2.26, 35.45], [-8.51, -3.12, 34.31], [-8.45, 0.25, 32.75], [-5.53, -1.98, 31.81], [-5.24, -4.02, 31.31], [-6.99, -6.11, 30.99], [-9.22, -2.5, 30.57], [-6.35, -4.63, 29.6], [-7.05, -11.37, 47.11], [-5.95, 1.84, 45.92], [-6.46, -10.08, 45.52], [-3.86, 1.9, 45.52], [-3.5, -0.17, 45.14], [-7.62, -10.9, 43.93], [-6.64, 2.41, 42.28], [-3.84, 0.13, 41.14], [-3.48, -1.93, 40.7], [-1.75, 0.19, 40.7], [-8.33, -10.32, 40.26], [-5.52, -12.6, 39.12], [-4.42, 0.6, 37.47], [-8.54, -10.14, 36.33], [-3.86, 1.9, 35.89], [-6.46, -10.08, 35.89], [-6.11, -12.13, 35.45], [-5.04, 1.1, 34.31], [-9.12, -9.5, 32.6], [-6.47, -11.86, 31.22], [-1.77, 0.15, 30.95], [-3.47, -1.96, 31.29], [-5.7, 1.59, 30.81], [-3.03, -0.83, 29.55], [-9.64, -5.73, 47.11], [-4.22, -13.66, 45.92], [-9.06, -4.45, 45.52], [-10.79, -6.56, 45.52], [-10.43, -8.62, 45.14], [-10.21, -5.27, 43.93], [-4.91, -13.1, 42.28], [-10.76, -8.33, 41.14], [-6.08, 3.71, 40.7], [-8.68, -8.27, 40.7], [-10.93, -4.68, 40.26], [-8.12, -6.96, 39.12], [-11.35, -7.86, 37.47], [-11.14, -4.5, 36.33], [-10.78, -6.55, 35.89], [-9.06, -4.44, 35.89], [-8.7, -6.49, 35.45], [-11.96, -7.36, 34.31], [-11.9, -3.97, 32.47], [-9.11, -6.22, 31.24], [-8.66, -8.28, 30.92], [-6.01, 3.66, 31.13], [-12.69, -6.82, 30.42], [-9.83, -9.25, 29.43]], "largest_force_eV_per_A": 0.012}, "run_times": ["structure search with the learned potential PET-MAD and D3 (240 atoms): 402 s on 16 vCPUs (AMD EPYC).", "r²SCAN+rVV10 potentials and edges of a bulk crystal in our DFT code, 2 runs (4 to 6 atoms): 4 to 6 s each on 16 vCPUs (AMD EPYC).", "HSE06 band edges of a bulk crystal in our DFT code, 2 runs (4 to 6 atoms): 7 to 26 s each on 16 vCPUs (AMD EPYC, Intel Xeon).", "r²SCAN+rVV10 relaxation of a slab in our DFT code, 3 runs (120 to 240 atoms): 47 to 763 s each on 16 vCPUs (AMD EPYC, Intel Xeon).", "r²SCAN+rVV10 single point of a slab in our DFT code, 3 runs (120 to 240 atoms): 85 to 469 s each on 16 vCPUs (AMD EPYC, Intel Xeon)."]}